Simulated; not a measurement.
{"formula": "HfNi6Al", "space_group": "P4/mmm", "property": "plasma frequency and Fermi velocity", "method": {"name": "r²SCAN", "program": "The DFT code and BoltzTraP2 26.3.1", "known_error": "In our tests on 28 metals, its plasma frequencies missed the measured ones by 13% in the median and were mostly too high, most of all in the magnets Fe and FeSn, at 1.7 and 2.6 times the measured."}, "notes": ["BoltzTraP2 interpolated the bands from 216 irreducible k-points. The sums over the Fermi surface are at 300 K, without spin–orbit coupling. The plasma frequency is Drude's, unscreened. All electrons are taken to have one mean free path λ, which isn't calculated. Correlations that make electrons heavier are left out.", "These are the figures of the magnetic order that is given, and can change much with that order."], "caution": "The crystal's structure or ground state is in some doubt; see the notes after the results.", "structure": {"cell": {"a": 3.644, "c": 7.084}, "sites": [["Hf", "1a", 0, 0, 0], ["Ni", "1c", 0.5, 0.5, 0], ["Ni", "1d", 0.5, 0.5, 0.5], ["Ni", "4i", 0, 0.5, 0.2641], ["Al", "1b", 0, 0, 0.5]], "relaxed_in": "r²SCAN", "starting_structure": "a guess, made by putting other elements into another crystal's structure, and relaxing or resizing it with learned potentials"}, "values": {"plasma_frequency_eV": 2.83, "rms_fermi_velocity_1e5_m_per_s": 2.63, "resistivity_times_mean_free_path_1e-16_ohm_m2": 21.3, "lowest_plasma_frequency_eV": 2.5, "highest_plasma_frequency_eV": 2.98, "resistivity_times_mean_free_path_along_best_axis_1e-16_ohm_m2": 19.8, "resistivity_times_mean_free_path_along_worst_axis_1e-16_ohm_m2": 24.9, "spin_polarisation_of_current_percent": 9}, "ground_state": {"method": "r²SCAN", "program": "dft", "energy_above_hull_meV_per_atom": 7, "magnetic_order": "ferromagnetic"}, "notes_on_the_results": {"notes": ["The plasma frequency is 2.98 eV in the ab plane and 2.50 along c, with a root mean square of 2.83.", "The resistivity times λ is 19.8 × 10⁻¹⁶ Ω m² in the ab plane and 24.9 along c, with a harmonic mean of 21.3.", "The mean plasma frequency is 2.09 eV for the majority spin and 1.91 eV for the minority spin, which add in squares. In these sums the two spins have 0.06 and 0.46 states per eV and atom, with root-mean-square velocities of 5.83 and 1.88 × 10⁵ m/s. With one relaxation time, the current's spin polarisation is 9%, in favour of the majority spin.", "The remaining notes are on the crystal's structure and ground state.", "DFT often gives a metal weak moments that the real one lacks, so this one's may not be real."]}, "run_times": {"this_property": ["r²SCAN single point with band energies, 3 runs (8 atoms, 968 k-points, spin-polarised): from 13 s (bands at 90 k-points) to 30 s (bands at 320 k-points) on 16 vCPUs (AMD EPYC), summing to 58 s.", "BoltzTraP2, band interpolation and Boltzmann transport, 2 runs (8 atoms, 16 bands): 8 s (90 irreducible k-points) and 9 s (216 irreducible k-points) on 4 vCPUs (AMD EPYC).", "Together these used 17 vCPU-minutes."]}}